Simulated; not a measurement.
{"material": "Fd-3m Ge(111) on P-3m1 Sm₂O₂S(0001)", "family": "junctions of semiconductors and insulators", "design": {"substrate": "Sm2O2S", "film": "Ge", "fit": 1}, "method": "One abrupt interface between two stoichiometric slabs in vacuum, at 0 K, with the film strained to the substrate. Indices are on the axes of each space group's standard setting. Each crystal was relaxed beforehand in r²SCAN+rVV10 in VASP. The learned potential PET-MAD ranked its faces and endings, and with D3 chose the arrangement, and but for magnetic metals and some other magnets set the film's thinning and inner displacements and each slab's far face, which DFT holds as they are. r²SCAN+rVV10 in our DFT code (PAW, 480 eV, dipole correction) relaxed up to 6 Å on each side of the interface, and the same atoms of each slab alone, for up to three pairs of endings. The values are those of the pair with the highest work of separation less the cost of its two cuts, which is the potential's less what the bare slabs gain in DFT. A bare slab of diamond, Si, Ge or SiC is then run again, as a single point, from parallel spins on its atoms that lack a fourth neighbour. If that lowers it by over 0.02 J/m², the joined cell is run from the same start. A cell that spin lowers by over 0.005 J/m², and leaves with a force of over 0.3 eV/Å, is relaxed again with it, and each cell's lowest state counts. That is done for the first pair of endings, and for any other that trails it by less than the first's bare slabs gain plus 0.15 J/m², and their ranking then counts each joined cell's gain too. Band edges are those of the unstrained bulk crystals in HSE06, plus any spin–orbit shift, lined up by the atoms' potentials in each slab's middle, and followed to the interface along any field there. The spin–orbit shifts of Sm₂O₂S and Ge are from r²SCAN in VASP.", "check_against_measurements": {"summary": "The valence offsets were compared with published measurements on 103 pairs, whatever face was measured, and the conduction offsets on 40, many of them derived from measured gaps. They were 0.91 and 0.93 eV off (root mean square). Half of the valence offsets were within 0.38 eV, but 19 missed by over 1 eV, and the worst by 3.9 eV. Sorted afterwards, those with a face that is said to be made neutral by a partly filled plane, or with a warning of a field, did no better than predicting no change, and those with a gap of over 6 eV were about 1.2 eV off. The work and the dipole are unchecked. About a fifth of the library was added after this comparison: most of its magnets, ordered alloys and semimetals, every crystal of over 24 atoms, and those with Pr, Nd or a noble gas.", "properties": {"valence offset": {"bar": "missed, with a mean error in a change of 0.92 eV, against a bar of 0.35 and 1.76 for predicting no change", "least_change_taken_as_resolved": "0.95 eV"}, "conduction offset": {"bar": "missed, with a mean error in a change of 0.70 eV, against a bar of 0.35 and 1.42 for predicting no change", "least_change_taken_as_resolved": "0.95 eV"}}}, "known_limit": "Where our DFT code holds a lanthanide's 4f shell in the core, it uses pslibrary's PAW files with an added f projector. That projector was set by agreement with VASP, so a repeat in VASP isn't wholly independent. Our DFT code often warns that a k-mesh, which is shifted off Γ, lacks the crystal's symmetry. For 107 bulk crystals with that warning, the HSE06 gaps were within 0.1 eV of VASP's. Its effect on the slabs is untested.", "warnings": ["The 4f electrons of Sm are held in the core, as for a trivalent atom, by pslibrary's PAW files with an added f projector that was set by agreement with VASP.", "Nothing tests how far the two crystals would react in time, or whether this interface could be grown. Other faces, endings or oxygen contents can give very different values."], "caution": "Some of these results are doubtful; see the notes after them.", "substrate": {"formula": "Sm2O2S", "space_group": "P-3m1", "lattice_lengths_A": [3.892, 3.892, 6.72], "face": "(0001)", "cells_in_the_ending": 1, "outer_planes_before_relaxing": "O, Sm at 0.6 Å, S at 2.5 Å", "on_the_relaxed_bare_face": "each element's outermost atom lies at a depth of 0.0 Å for O, 0.6 Å for Sm and 2.5 Å for S", "hse06_gap_eV": 3.93, "r2scan_rvv10_gap_without_spin_orbit_coupling_eV": 3.23, "spin_orbit_coupling_included": true, "bare_ionisation_energy_eV": 5.91, "bare_electron_affinity_eV": 1.98}, "film": {"formula": "Ge", "space_group": "Fd-3m", "lattice_lengths_A": [5.658, 5.658, 5.658], "face": "(111)", "cells_in_the_ending": 1, "outer_planes_before_relaxing": "Ge, Ge at 0.8 Å", "note": "The lattice lengths are the unstrained crystal's, and the bare levels the strained film's.", "hse06_gap_eV": 0.67, "r2scan_rvv10_gap_without_spin_orbit_coupling_eV": 0.44, "spin_orbit_coupling_included": true, "bare_ionisation_energy_eV": 4.62, "bare_electron_affinity_eV": 3.95}, "fit": "1 cell of Ge(111) on 1 of Sm₂O₂S(0001), with [01-1] along [11-20], in 13.1 Å² and 30 atoms; the film is strained by −2.7% and −2.7% in the plane and +1.6% along its normal", "values": {"valence_offset_eV": null, "conduction_offset_eV": null, "work_of_separation_J_per_m2": null, "shortest_distance_across_A": null, "interface_dipole_eV": null, "alignment": null}, "standard_errors": {}, "definitions": {"valence_offset_eV": "The film's valence edge less the substrate's.", "conduction_offset_eV": "The film's conduction edge less the substrate's.", "work_of_separation_J_per_m2": "The energy to part the interface into two relaxed slabs, with the film still strained.", "shortest_distance_across_A": "The shortest distance between an atom of the substrate and one of the film.", "interface_dipole_eV": "How far joining raises the film's levels against the substrate's, from where a common vacuum level puts them."}, "search": ["Sm₂O₂S ends, before relaxing and in one cell of its face, in O, Sm at 0.6 Å, S at 2.5 Å", "Ge ends, before relaxing and in one cell of its face, in Ge, Ge at 0.8 Å", "the far face of Ge, away from the interface, is capped with hydrogen, which the count of atoms includes", "the potential has no spin, and was given Y in place of Sm"], "other_endings": [], "bonding": null, "structure": {"cell_A": [[3.892, 0.0, 0.0], [-1.946, 3.37, 0.0], [0.0, 0.0, 56.0]], "symbols": "O Sm S Sm O O Sm S Sm O O Sm S Sm O Ge Ge Ge Ge Ge Ge Ge Ge Ge Ge Ge Ge Ge Ge H", "substrate_atoms": 15, "positions_from_the_learned_potential_A": [[-0.0, 2.25, 6.71], [1.94, 1.12, 7.26], [3.89, 0.0, 9.11], [-0.0, 2.25, 10.96], [1.95, 1.12, 11.49], [-0.0, 2.25, 13.23], [1.95, 1.12, 13.83], [0.0, 0.0, 15.72], [-0.0, 2.25, 17.61], [1.95, 1.12, 18.21], [-0.0, 2.25, 19.95], [1.94, 1.13, 20.47], [-0.0, 0.0, 22.33], [0.01, 2.25, 24.14], [1.93, 1.11, 24.7], [1.07, 2.88, 47.75], [-0.88, 1.76, 46.92], [-0.88, 1.75, 44.48], [1.07, 0.62, 43.61], [1.06, 0.62, 41.16], [1.06, 2.87, 40.29], [1.06, 2.87, 37.84], [-0.88, 1.74, 36.97], [-0.88, 1.74, 34.53], [1.06, 0.62, 33.66], [1.09, 0.62, 31.21], [1.09, 2.87, 30.31], [0.91, 2.78, 27.85], [2.82, 1.63, 26.9], [1.07, 2.88, 49.29]], "relaxed_positions_A": [[-0.0, 2.25, 6.71], [1.94, 1.12, 7.26], [3.89, 0.0, 9.11], [-0.0, 2.25, 10.96], [1.95, 1.12, 11.49], [0.0, 2.25, 13.23], [1.95, 1.12, 13.83], [0.0, 0.0, 15.72], [0.0, 2.25, 17.61], [1.95, 1.12, 18.21], [0.0, 2.25, 19.95], [1.94, 1.12, 20.55], [-0.01, -0.01, 22.44], [-0.03, 2.23, 24.34], [1.92, 1.11, 24.91], [1.18, 2.95, 48.19], [-0.77, 1.82, 47.36], [-0.77, 1.82, 44.91], [1.18, 0.69, 44.04], [1.17, 0.69, 41.6], [1.17, 2.93, 40.73], [1.17, 2.93, 38.28], [-0.77, 1.81, 37.41], [-0.77, 1.81, 34.96], [1.17, 0.69, 34.09], [1.19, 0.69, 31.64], [1.18, 2.94, 30.77], [1.35, 3.01, 28.34], [3.27, 1.89, 27.47], [1.18, 2.95, 49.73]], "largest_force_eV_per_A": 0.046}, "spins_of_the_dangling_bonds": ["from a start with parallel spins, and in our DFT code's spheres, the one atom with a dangling bond on Ge's joining face keeps 0.20 µB when it's bare, and next to none in the joined cell", "spin on the dangling bonds of its joining face lowers Ge's bare slab by 0.13 J/m²", "starting the dangling bonds with spin lowers the joined cell by next to nothing"], "notes_on_the_results": {"warnings": ["The slab of Sm₂O₂S carries a field. The values are less sure for that.", "Alone, the slab of Ge has states deep in its gap, as a face that isn't fully reconstructed does. Its bare levels, the dipole and the work may therefore be far from a real surface's, and so may the line-up where the crystals hardly bond.", "The joined cell has next to no gap in r²SCAN, so the offsets depend on how the states there are filled.", "The dangling bonds' spins were started only in the collinear ways that the method names, on structures that were found without them. r²SCAN often favours magnetism too much, and the real face may have none."], "why_null": "Values of valence_offset_eV, conduction_offset_eV, work_of_separation_J_per_m2, shortest_distance_across_A, interface_dipole_eV, alignment and bonding that aren't known to be sound are left out."}, "run_times": ["structure search with the learned potential PET-MAD and D3 (30 atoms): 105 s on 16 vCPUs (AMD EPYC).", "r²SCAN+rVV10 potentials and edges of a bulk crystal in our DFT code, 2 runs (2 to 5 atoms): 3 to 7 s each on 16 vCPUs (AMD EPYC).", "HSE06 band edges of a bulk crystal in our DFT code (5 atoms): 22 s on 16 vCPUs (AMD EPYC).", "HSE06 band edges of a bulk crystal in our DFT code (2 atoms): 4 s on 16 vCPUs (AMD EPYC).", "r²SCAN+rVV10 relaxation of a slab in our DFT code, 3 runs (15 to 30 atoms): 51 to 265 s each on 16 vCPUs (Intel Xeon).", "r²SCAN+rVV10 single point of a slab in our DFT code, 3 runs (15 to 30 atoms): 12 to 45 s each on 16 vCPUs (Intel Xeon).", "r²SCAN+rVV10 single point of a slab, from further starts of its spins, in our DFT code, 2 runs (15 to 30 atoms): 41 to 145 s each on 16 vCPUs (Intel Xeon).", "HSE06 band edges of Sm₂O₂S, at listed points and over the zone, in our DFT code (5 atoms): 14 s on 16 vCPUs (AMD EPYC).", "HSE06 band edges of Ge, at listed points and over the zone, in our DFT code (2 atoms): 8 s on 16 vCPUs (AMD EPYC)."]}